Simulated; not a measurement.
{"subject": "Diffusion of Mo along the (11-23)[1-100] symmetric tilt boundary of Ru (hcp)", "series": ["Solutes and the host's own atoms diffusing along the (11-23)[1-100] symmetric tilt boundary of Ru (hcp), in which the moving element changes", "Diffusion of Mo along grain boundaries of Ru (hcp), in which the boundary changes", "Diffusion of Mo along the (11-23)[1-100] symmetric tilt boundary of metals, in which the host changes"], "method": "Plane-wave PAW r²SCAN, at a cutoff of 450 eV, with no spin–orbit coupling, zero-point energy, tunnelling or entropy. The periodic cell has 156 sites and one defect, 9.2 Å from its images. Its size is fixed, as are the atoms at its second boundary, 13.0 Å away. The perfect crystal's cell has 96 sites, and meshes that are about as dense. A learned potential proposed the defect's forms and the hops between them, some of several atoms at once, within about 4.5 Å of the boundary. An optimiser of ours then relaxed on r²SCAN's forces the forms that might be lowest, and the forms and saddles of the lowest routes, aiming at 0.03 eV/Å, on 4 k-points and with a Gaussian smearing of 0.25 eV. Those runs had no spin. It passed by those of the host's hops that the potential, corrected by the case's DFT results, put about 0.3 eV or more under their route's top. Hops in which atoms pass from site to site in a ring round the cell were left out. Each relaxed hop was traced from end to end, in steps that move no atom by more than about 1 Å, so a short one may have no points but its ends and its top. No frequencies were calculated. Each energy is a single point on 25 k-points, with a search for lower electronic states, extrapolated from a smearing of 0.15 eV. There the program solves a few k-points and interpolates to the rest, and the search's trials take a coarser mesh. The other methods are such single points on r²SCAN's deciding structures, on 25 k-points, scaled to their own volume of Ru: PBEsol (360 eV, lengths × 0.9954) and RPBE (360 eV, lengths × 1.0116). Lengths, charges and moments are r²SCAN's. A route is a chain of hops that carries Mo on without end, at least partly along the named direction, and its migration barrier is its highest point over that defect's lowest form. A guest and its vacancy or extra atom travel together, within about half the cell's width, so routes on which they part are left out. Each activation energy counts from the lowest state in its own cell, so where the boundary binds the mover it can have a higher one than the crystal and still carry more. An activation energy adds the cost of forming that defect from the lowest state of Mo in the same cell, with the host's atoms taken from or given to the perfect crystal.", "known_errors": "In random cases without a gap, a second search, twice as hard and on another potential, changed the easiest direction's value by 0.03 eV on average (2% of the mean value), and by over 0.1 eV in 4 of 32, and the other direction's by 0.02 eV on average (1% of the mean value), and by over 0.1 eV in 3 of 32. In tests, mostly of metals' grain boundaries, a new search in a cell of about twice the area changed the easiest direction's value by 0.15 eV on average (8% of the mean value), and by over 0.1 eV in 7 of 12, and the other direction's by 0.13 eV on average (6% of the mean value), and by over 0.1 eV in 3 of 11. One ordered boundary or interface at 0 K isn't a real one, which is more disordered and has many routes.", "lab_check": "This sort missed its lab check, of activation energies in metals. Differences between guests in one metal were off by 0.41 eV, or 148% of their measured size. Differences between metals' self-diffusion were off by 0.50 eV, or 54% of their measured size. Most guests' measurements are of the triple product, which includes segregation, and were compared with the route's top over the guest in the perfect crystal. The median of three of our higher-energy boundaries stood for a polycrystal. Each was taken in its easiest direction, though a real polycrystal needs the harder ones too.", "clean_boundary": {"method": "r²SCAN", "crystal": "hcp", "disorientation_deg": 87.18, "energy_J_m2": 1.886, "excess_volume_A": 0.29, "work_of_separation_J_m2": 5.13, "roomiest_hole_radius_A": 2.09, "roomiest_hole_radius_in_the_bulk_A": 1.89, "repeat_in_coincidence_cells": 1, "found_by": "A search of 1,621 trials on interatomic potentials, ranked by the learned PET-MAD, varied the grains' slide, the boundary's number of atoms and its repeat, at the crystal's composition. r²SCAN relaxed the lowest candidates, and this is the lowest of those that ended soundly, or the simplest that ties with it."}, "doubts": ["Some of these results are doubtful; see the notes after them."], "in_the_perfect_crystal": [{"defect": "Mo on a site", "searched": {"PET-MAD": {"starts": 5, "forms": 1}, "r²SCAN": {"forms": 1}}, "forms": [{"form": "A", "Mo": {"neighbours_A": {"Ru": [2.65, 2.65, 2.65, 2.65, 2.65, 2.65, 2.72, 2.72, 2.72, 2.72, 2.72, 2.72]}, "next_atom_beyond_those_A": 3.78, "Voronoi_volume_A3": 13.7, "from_the_nearest_Ru_site_A": 0.0, "Bader_charge_e": 0.85}, "over_the_lowest_form_eV": {"r²SCAN": 0.0}}], "lowest_form_over_the_lowest_state_of_Mo_here_eV": {"r²SCAN": 0.0, "PBEsol": 0.0, "RPBE": 0.0}}, {"defect": "Mo in place of Ru, with one Ru vacancy", "searched": {"PET-MAD": {"starts": 40, "forms": 15, "paths": 56}, "r²SCAN": {"forms": 11, "paths": 4, "further_tops_looked_at": 10}}, "forms": [{"form": "A", "Mo": {"neighbours_A": {"Ru": [2.64, 2.65, 2.65, 2.66, 2.67, 2.68, 2.69, 2.71, 2.71, 2.72, 2.73, 2.73]}, "next_atom_beyond_those_A": 3.76, "Voronoi_volume_A3": 13.7, "from_the_nearest_Ru_site_A": 0.03, "Bader_charge_e": 0.86}, "emptiest_Ru_site_before_it_was_emptied": {"neighbours_A": {"Ru": [2.64, 2.64, 2.64, 2.64, 2.64, 2.64, 2.7, 2.7, 2.7, 2.7, 2.7, 2.7]}, "next_atom_beyond_those_A": 3.78, "Voronoi_volume_A3": 13.5}, "nearest_atom_to_that_site_now_A": 2.59, "Mo_to_that_A": 5.02, "over_the_lowest_form_eV": {"r²SCAN": 0.0}}, {"form": "B", "Mo": {"neighbours_A": {"Ru": [2.65, 2.65, 2.65, 2.65, 2.65, 2.65, 2.72, 2.72, 2.72, 2.72, 2.74, 2.74]}, "next_atom_beyond_those_A": 3.77, "Voronoi_volume_A3": 13.7, "from_the_nearest_Ru_site_A": 0.0, "Bader_charge_e": 0.87}, "emptiest_Ru_site_before_it_was_emptied": {"neighbours_A": {"Ru": [2.64, 2.64, 2.64, 2.64, 2.64, 2.64, 2.7, 2.7, 2.7, 2.7, 2.7, 2.7]}, "next_atom_beyond_those_A": 3.78, "Voronoi_volume_A3": 13.5}, "nearest_atom_to_that_site_now_A": 2.61, "Mo_to_that_A": 5.41, "over_the_lowest_form_eV": {"r²SCAN": 0.0}}, {"form": "C", "Mo": {"neighbours_A": {"Ru": [2.62, 2.62, 2.63, 2.63, 2.68, 2.69, 2.69, 2.72, 2.72, 2.78, 2.78]}, "next_atom_beyond_those_A": 3.71, "Voronoi_volume_A3": 14.9, "from_the_nearest_Ru_site_A": 0.09, "Bader_charge_e": 0.83}, "emptiest_Ru_site_before_it_was_emptied": {"neighbours_A": {"Ru": [2.64, 2.64, 2.64, 2.64, 2.64, 2.64, 2.7, 2.7, 2.7, 2.7, 2.7, 2.7]}, "next_atom_beyond_those_A": 3.78, "Voronoi_volume_A3": 13.5}, "nearest_atom_to_that_site_now_A": 2.55, "Mo_to_that_A": 2.55, "over_the_lowest_form_eV": {"r²SCAN": 0.02}}, {"form": "D", "Mo": {"neighbours_A": {"Ru": [2.65, 2.65, 2.65, 2.65, 2.65, 2.65, 2.71, 2.72, 2.72, 2.72, 2.72, 2.76]}, "next_atom_beyond_those_A": 3.77, "Voronoi_volume_A3": 13.7, "from_the_nearest_Ru_site_A": 0.01, "Bader_charge_e": 0.85}, "emptiest_Ru_site_before_it_was_emptied": {"neighbours_A": {"Ru": [2.64, 2.64, 2.64, 2.64, 2.64, 2.64, 2.7, 2.7, 2.7, 2.7, 2.7, 2.7]}, "next_atom_beyond_those_A": 3.78, "Voronoi_volume_A3": 13.5}, "nearest_atom_to_that_site_now_A": 2.6, "Mo_to_that_A": 4.65, "over_the_lowest_form_eV": {"r²SCAN": 0.07}}, {"form": "E", "Mo": {"neighbours_A": {"Ru": [2.65, 2.65, 2.65, 2.65, 2.65, 2.65, 2.72, 2.72, 2.72, 2.72, 2.73, 2.73]}, "next_atom_beyond_those_A": 3.78, "Voronoi_volume_A3": 13.7, "from_the_nearest_Ru_site_A": 0.0, "Bader_charge_e": 0.85}, "emptiest_Ru_site_before_it_was_emptied": {"neighbours_A": {"Ru": [2.64, 2.64, 2.64, 2.64, 2.64, 2.64, 2.7, 2.7, 2.7, 2.7, 2.7, 2.7]}, "next_atom_beyond_those_A": 3.78, "Voronoi_volume_A3": 13.5}, "nearest_atom_to_that_site_now_A": 2.61, "Mo_to_that_A": 6.02, "over_the_lowest_form_eV": {"r²SCAN": 0.08}}], "lowest_form_over_the_lowest_state_of_Mo_here_eV": {"r²SCAN": 2.81, "PBEsol": 3.04, "RPBE": 2.65}, "main_hops": [{"hop": 1, "between_forms": ["C", "C"], "atoms_that_move_A": [["Mo", 2.46]], "Mo_at_the_top": {"neighbours_A": {"Ru": [2.44, 2.45, 2.45, 2.45]}, "next_atom_beyond_those_A": 2.99, "Voronoi_volume_A3": 17.3, "Bader_charge_e": 0.84}, "top_over_its_two_ends_eV": {"r²SCAN": [1.59, 1.59]}, "top_over_the_lowest_form_eV": {"r²SCAN": 1.61}}, {"hop": 2, "between_forms": ["C", "D"], "atoms_that_move_A": [["Ru", 2.67]], "Ru_at_the_top": {"neighbours_A": {"Ru": [2.39, 2.44, 2.44, 2.54, 2.8, 2.81, 2.84, 2.84]}, "next_atom_beyond_those_A": 3.45, "Voronoi_volume_A3": 16.7, "Bader_charge_e": 0.08}, "top_over_its_two_ends_eV": {"r²SCAN": [2.31, 2.27]}, "top_over_the_lowest_form_eV": {"r²SCAN": 2.34}}, {"hop": 3, "between_forms": ["E", "B"], "atoms_that_move_A": [["Ru", 2.58]], "Ru_at_the_top": {"neighbours_A": {"Ru": [2.45, 2.45, 2.45, 2.45]}, "next_atom_beyond_those_A": 2.94, "Voronoi_volume_A3": 17.2, "Bader_charge_e": 0.08}, "top_over_its_two_ends_eV": {"r²SCAN": [2.3, 2.37]}, "top_over_the_lowest_form_eV": {"r²SCAN": 2.37}}, {"hop": 4, "between_forms": ["E", "D"], "atoms_that_move_A": [["Ru", 2.68]], "Ru_at_the_top": {"neighbours_A": {"Ru": [2.39, 2.44, 2.44, 2.55, 2.79, 2.81, 2.81, 2.82]}, "next_atom_beyond_those_A": 3.47, "Voronoi_volume_A3": 16.7, "Bader_charge_e": 0.09}, "top_over_its_two_ends_eV": {"r²SCAN": [2.37, 2.38]}, "top_over_the_lowest_form_eV": {"r²SCAN": 2.45}}], "lowest_route_in_any_direction": {"hops_in_a_repeat": 14, "repeat_A": 4.26, "highest_hop": 4, "migration_barrier_eV": {"r²SCAN": 2.45, "PBEsol": 2.52, "RPBE": 2.25}}}, {"defect": "Mo as an interstitial, or on a site beside an interstitial Ru atom", "not_calculated": "The learned potential put this defect's forms, and any routes that it found, over 1 eV above another's."}], "at_the_boundary": [{"defect": "Mo on a site", "searched": {"PET-MAD": {"starts": 25, "forms": 9}, "r²SCAN": {"forms": 5}}, "forms": [{"form": "A", "Mo": {"height_A": 0.0, "neighbours_A": {"Ru": [2.65, 2.65, 2.7, 2.7, 2.76, 2.77, 2.81, 2.81, 2.84, 2.85, 2.92, 2.92]}, "next_atom_beyond_those_A": 3.61, "Voronoi_volume_A3": 15.6, "from_the_nearest_Ru_site_A": 0.06, "Bader_charge_e": 0.83}, "over_the_lowest_form_eV": {"r²SCAN": 0.0}}, {"form": "B", "Mo": {"height_A": 0.58, "neighbours_A": {"Ru": [2.5, 2.52, 2.54, 2.63, 2.7, 2.73, 2.73, 2.76, 2.83, 2.95, 3.2, 3.22]}, "next_atom_beyond_those_A": 3.61, "Voronoi_volume_A3": 14.8, "from_the_nearest_Ru_site_A": 0.02, "Bader_charge_e": 0.83}, "over_the_lowest_form_eV": {"r²SCAN": 0.04}}], "lowest_form_over_the_lowest_state_of_Mo_here_eV": {"r²SCAN": 0.0, "PBEsol": 0.0, "RPBE": 0.0}}, {"defect": "Mo in place of Ru, with one Ru vacancy", "searched": {"PET-MAD": {"starts": 292, "forms": 280, "paths": 540}, "r²SCAN": {"forms": 49, "paths": 39, "further_tops_looked_at": 28}}, "forms": [{"form": "A", "Mo": {"height_A": 0.58, "neighbours_A": {"Ru": [2.51, 2.51, 2.52, 2.62, 2.72, 2.73, 2.73, 2.74, 2.9, 3.0, 3.18, 3.19]}, "next_atom_beyond_those_A": 3.58, "Voronoi_volume_A3": 14.9, "from_the_nearest_Ru_site_A": 0.04, "Bader_charge_e": 0.84}, "emptiest_Ru_site_before_it_was_emptied": {"height_A": 0.58, "neighbours_A": {"Ru": [2.49, 2.52, 2.54, 2.63, 2.68, 2.68, 2.74, 2.74, 2.78, 2.94, 3.2, 3.23]}, "next_atom_beyond_those_A": 3.66, "Voronoi_volume_A3": 14.6}, "nearest_atom_to_that_site_now_A": 2.34, "Mo_to_that_A": 5.96, "over_the_lowest_form_eV": {"r²SCAN": 0.0}}, {"form": "B", "Mo": {"height_A": 0.57, "neighbours_A": {"Ru": [2.45, 2.53, 2.53, 2.55, 2.72, 2.74, 2.78, 2.84, 2.97, 3.13, 3.19]}, "next_atom_beyond_those_A": 3.52, "Voronoi_volume_A3": 15.4, "from_the_nearest_Ru_site_A": 0.04, "Bader_charge_e": 0.78}, "emptiest_Ru_site_before_it_was_emptied": {"height_A": 0.58, "neighbours_A": {"Ru": [2.49, 2.52, 2.54, 2.63, 2.68, 2.68, 2.74, 2.74, 2.78, 2.94, 3.2, 3.23]}, "next_atom_beyond_those_A": 3.66, "Voronoi_volume_A3": 14.6}, "nearest_atom_to_that_site_now_A": 2.32, "Mo_to_that_A": 2.68, "over_the_lowest_form_eV": {"r²SCAN": 0.02}}, {"form": "C", "Mo": {"height_A": 0.8, "neighbours_A": {"Ru": [2.56, 2.62, 2.71, 2.72, 2.72, 2.77, 2.87, 2.89, 2.91, 2.95]}, "next_atom_beyond_those_A": 3.45, "Voronoi_volume_A3": 17.4, "from_the_nearest_Ru_site_A": 0.42, "Bader_charge_e": 0.83}, "emptiest_Ru_site_before_it_was_emptied": {"height_A": 1.21, "neighbours_A": {"Ru": [2.43, 2.57, 2.57, 2.61, 2.62, 2.67, 2.68, 2.68, 2.73, 2.92, 3.23]}, "next_atom_beyond_those_A": 3.66, "Voronoi_volume_A3": 14.2}, "nearest_atom_to_that_site_now_A": 2.03, "Mo_to_that_A": 2.03, "over_the_lowest_form_eV": {"r²SCAN": 0.02}}, {"form": "D", "Mo": {"height_A": 1.43, "neighbours_A": {"Ru": [2.53, 2.56, 2.66, 2.71, 2.73, 2.76, 2.77, 2.78, 2.78, 2.82]}, "next_atom_beyond_those_A": 3.52, "Voronoi_volume_A3": 16.4, "from_the_nearest_Ru_site_A": 0.26, "Bader_charge_e": 0.85}, "emptiest_Ru_site_before_it_was_emptied": {"height_A": 0.58, "neighbours_A": {"Ru": [2.49, 2.52, 2.54, 2.63, 2.68, 2.68, 2.74, 2.74, 2.78, 2.94, 3.2, 3.23]}, "next_atom_beyond_those_A": 3.66, "Voronoi_volume_A3": 14.6}, "nearest_atom_to_that_site_now_A": 2.24, "Mo_to_that_A": 2.24, "over_the_lowest_form_eV": {"r²SCAN": 0.03}}, {"form": "E", "Mo": {"height_A": 0.62, "neighbours_A": {"Ru": [2.49, 2.5, 2.5, 2.63, 2.68, 2.71, 2.73, 2.82, 2.9, 2.91]}, "next_atom_beyond_those_A": 3.24, "Voronoi_volume_A3": 14.7, "from_the_nearest_Ru_site_A": 0.06, "Bader_charge_e": 0.82}, "emptiest_Ru_site_before_it_was_emptied": {"height_A": 0.58, "neighbours_A": {"Ru": [2.49, 2.52, 2.54, 2.63, 2.68, 2.68, 2.74, 2.74, 2.78, 2.94, 3.2, 3.23]}, "next_atom_beyond_those_A": 3.66, "Voronoi_volume_A3": 14.6}, "nearest_atom_to_that_site_now_A": 2.31, "Mo_to_that_A": 4.73, "over_the_lowest_form_eV": {"r²SCAN": 0.05}}, {"form": "F", "Mo": {"height_A": 0.45, "neighbours_A": {"Ru": [2.45, 2.63, 2.7, 2.72, 2.76, 2.78, 2.8, 2.83, 2.92, 3.02, 3.13]}, "next_atom_beyond_those_A": 3.65, "Voronoi_volume_A3": 16.9, "from_the_nearest_Ru_site_A": 0.25, "Bader_charge_e": 0.82}, "emptiest_Ru_site_before_it_was_emptied": {"height_A": 0.58, "neighbours_A": {"Ru": [2.49, 2.52, 2.54, 2.63, 2.68, 2.68, 2.74, 2.74, 2.78, 2.94, 3.2, 3.23]}, "next_atom_beyond_those_A": 3.66, "Voronoi_volume_A3": 14.6}, "nearest_atom_to_that_site_now_A": 2.3, "Mo_to_that_A": 2.3, "over_the_lowest_form_eV": {"r²SCAN": 0.05}}, {"form": "G", "Mo": {"height_A": 0.51, "neighbours_A": {"Ru": [2.48, 2.53, 2.56, 2.71, 2.74, 2.83, 2.86, 2.98, 3.0, 3.01, 3.05, 3.21]}, "next_atom_beyond_those_A": 3.65, "Voronoi_volume_A3": 16.2, "from_the_nearest_Ru_site_A": 0.36, "Bader_charge_e": 0.8}, "emptiest_Ru_site_before_it_was_emptied": {"height_A": 1.21, "neighbours_A": {"Ru": [2.43, 2.57, 2.57, 2.61, 2.62, 2.67, 2.68, 2.68, 2.73, 2.92, 3.23]}, "next_atom_beyond_those_A": 3.66, "Voronoi_volume_A3": 14.2}, "nearest_atom_to_that_site_now_A": 2.22, "Mo_to_that_A": 2.37, "over_the_lowest_form_eV": {"r²SCAN": 0.08}}, {"form": "H", "Mo": {"height_A": 1.19, "neighbours_A": {"Ru": [2.42, 2.57, 2.57, 2.6, 2.61, 2.65, 2.71, 2.72, 2.97, 3.1]}, "next_atom_beyond_those_A": 3.65, "Voronoi_volume_A3": 15.4, "from_the_nearest_Ru_site_A": 0.03, "Bader_charge_e": 0.82}, "emptiest_Ru_site_before_it_was_emptied": {"height_A": 0.58, "neighbours_A": {"Ru": [2.49, 2.52, 2.54, 2.63, 2.68, 2.68, 2.74, 2.74, 2.78, 2.94, 3.2, 3.23]}, "next_atom_beyond_those_A": 3.66, "Voronoi_volume_A3": 14.6}, "nearest_atom_to_that_site_now_A": 2.35, "Mo_to_that_A": 2.65, "over_the_lowest_form_eV": {"r²SCAN": 0.19}}, {"form": "I", "Mo": {"height_A": 1.18, "neighbours_A": {"Ru": [2.41, 2.56, 2.6, 2.62, 2.65, 2.7, 2.7, 2.71, 2.75, 2.86]}, "next_atom_beyond_those_A": 3.66, "Voronoi_volume_A3": 14.6, "from_the_nearest_Ru_site_A": 0.1, "Bader_charge_e": 0.8}, "emptiest_Ru_site_before_it_was_emptied": {"height_A": 0.58, "neighbours_A": {"Ru": [2.49, 2.52, 2.54, 2.63, 2.68, 2.68, 2.74, 2.74, 2.78, 2.94, 3.2, 3.23]}, "next_atom_beyond_those_A": 3.66, "Voronoi_volume_A3": 14.6}, "nearest_atom_to_that_site_now_A": 2.34, "Mo_to_that_A": 3.26, "over_the_lowest_form_eV": {"r²SCAN": 0.24}}, {"form": "J", "Mo": {"height_A": 0.6, "neighbours_A": {"Ru": [2.47, 2.52, 2.53, 2.59, 2.73, 2.75, 2.76, 2.9, 2.92, 2.92, 3.16, 3.2]}, "next_atom_beyond_those_A": 3.65, "Voronoi_volume_A3": 14.9, "from_the_nearest_Ru_site_A": 0.03, "Bader_charge_e": 0.8}, "emptiest_Ru_site_before_it_was_emptied": {"height_A": 2.03, "neighbours_A": {"Ru": [2.52, 2.57, 2.64, 2.66, 2.68, 2.68, 2.7, 2.73, 2.75, 2.77, 2.8, 3.2]}, "next_atom_beyond_those_A": 3.7, "Voronoi_volume_A3": 14.2}, "nearest_atom_to_that_site_now_A": 2.1, "Mo_to_that_A": 4.67, "over_the_lowest_form_eV": {"r²SCAN": 0.51}}], "lowest_form_over_the_lowest_state_of_Mo_here_eV": {"r²SCAN": 1.61, "PBEsol": 1.81, "RPBE": 1.52}, "main_hops": [{"hop": 1, "between_forms": ["B", "B"], "atoms_that_move_A": [["Mo", 2.67]], "Mo_at_the_top": {"height_A": 0.0, "neighbours_A": {"Ru": [2.38, 2.38, 2.45, 2.45]}, "next_atom_beyond_those_A": 2.86, "Voronoi_volume_A3": 17.4, "Bader_charge_e": 0.81}, "top_over_its_two_ends_eV": {"r²SCAN": [0.93, 0.93]}, "top_over_the_lowest_form_eV": {"r²SCAN": 0.95}}, {"hop": 2, "between_forms": ["H", "G"], "atoms_that_move_A": [["Mo", 2.34]], "Mo_at_the_top": {"height_A": 0.81, "neighbours_A": {"Ru": [2.41, 2.43, 2.5, 2.52, 2.75, 2.83]}, "next_atom_beyond_those_A": 3.17, "Voronoi_volume_A3": 17.2, "Bader_charge_e": 0.81}, "top_over_its_two_ends_eV": {"r²SCAN": [0.82, 0.93]}, "top_over_the_lowest_form_eV": {"r²SCAN": 1.01}}, {"hop": 3, "between_forms": ["D", "one that isn't listed"], "atoms_that_move_A": [["Ru", 2.84]], "Ru_at_the_top": {"height_A": 0.0, "neighbours_A": {"Mo": [2.39], "Ru": [2.41, 2.43, 2.46, 2.74]}, "next_atom_beyond_those_A": 3.08, "Voronoi_volume_A3": 16.9, "Bader_charge_e": -0.12}, "top_over_the_lowest_form_eV": {"r²SCAN": 1.12}}, {"hop": 4, "between_forms": ["A", "one that isn't listed"], "atoms_that_move_A": [["Ru", 2.02]], "Ru_at_the_top": {"height_A": 0.95, "neighbours_A": {"Ru": [2.47, 2.53, 2.6, 2.63, 2.75, 2.82, 2.98]}, "next_atom_beyond_those_A": 3.2, "Voronoi_volume_A3": 17.6, "Bader_charge_e": 0.06, "moment_muB": 0.47}, "top_over_the_lowest_form_eV": {"r²SCAN": 1.18}}, {"hop": 5, "between_forms": ["one that isn't listed", "one that isn't listed"], "atoms_that_move_A": [["Ru", 2.82]], "Ru_at_the_top": {"height_A": 0.01, "neighbours_A": {"Ru": [2.39, 2.41, 2.45, 2.45]}, "next_atom_beyond_those_A": 2.76, "Voronoi_volume_A3": 17.2, "Bader_charge_e": 0.03}, "top_over_the_lowest_form_eV": {"r²SCAN": 1.18}}, {"hop": 6, "between_forms": ["one that isn't listed", "one that isn't listed"], "atoms_that_move_A": [["Ru", 2.67]], "Ru_at_the_top": {"height_A": 1.23, "neighbours_A": {"Ru": [2.45, 2.45, 2.56, 2.63, 2.8, 2.98], "Mo": [2.55]}, "next_atom_beyond_those_A": 3.14, "Voronoi_volume_A3": 16.5, "Bader_charge_e": -0.01}, "top_over_the_lowest_form_eV": {"r²SCAN": 1.18}}, {"hop": 7, "between_forms": ["one that isn't listed", "one that isn't listed"], "atoms_that_move_A": [["Ru", 2.39]], "Ru_at_the_top": {"height_A": 1.02, "neighbours_A": {"Ru": [2.49, 2.51, 2.71, 2.74, 2.79, 3.02, 3.03], "Mo": [2.52]}, "next_atom_beyond_those_A": 3.17, "Voronoi_volume_A3": 17.2, "Bader_charge_e": -0.06}, "top_over_the_lowest_form_eV": {"r²SCAN": 1.21}}, {"hop": 8, "between_forms": ["E", "J"], "atoms_that_move_A": [["Ru", 2.02]], "Ru_at_the_top": {"height_A": 0.96, "neighbours_A": {"Ru": [2.48, 2.53, 2.6, 2.63, 2.73, 2.83, 2.98]}, "next_atom_beyond_those_A": 3.24, "Voronoi_volume_A3": 17.6, "Bader_charge_e": 0.05}, "top_over_its_two_ends_eV": {"r²SCAN": [1.19, 0.72]}, "top_over_the_lowest_form_eV": {"r²SCAN": 1.23}}, {"hop": 9, "between_forms": ["C", "I"], "atoms_that_move_A": [["Ru", 2.51]], "Ru_at_the_top": {"height_A": 0.85, "neighbours_A": {"Mo": [2.38], "Ru": [2.42, 2.51, 2.57, 2.73, 2.79]}, "next_atom_beyond_those_A": 3.07, "Voronoi_volume_A3": 17.0, "Bader_charge_e": -0.1}, "top_over_its_two_ends_eV": {"r²SCAN": [1.24, 1.02]}, "top_over_the_lowest_form_eV": {"r²SCAN": 1.26}}], "lowest_route_along_[1-100]": {"hops_in_a_repeat": 26, "repeat_A": {"[1-100]": 4.68, "[11-2-2]": 0.0}, "highest_hop": 8, "migration_barrier_eV": {"r²SCAN": 1.23, "PBEsol": 1.22, "RPBE": 1.12}}, "lowest_route_along_[11-2-2]": {"hops_in_a_repeat": 24, "repeat_A": {"[1-100]": 2.34, "[11-2-2]": 5.88}, "highest_hop": 9, "migration_barrier_eV": {"r²SCAN": 1.26, "PBEsol": 1.29, "RPBE": 1.16}}}, {"defect": "Mo as an interstitial, or on a site beside an interstitial Ru atom", "searched": {"PET-MAD": {"starts": 171, "forms": 65, "paths": 1260}, "r²SCAN": {"forms": 20, "paths": 12, "further_tops_looked_at": 21}}, "forms": [{"form": "A", "Mo": {"height_A": 0.01, "neighbours_A": {"Ru": [2.7, 2.72, 2.73, 2.75, 2.75, 2.77, 2.79, 2.8, 2.86, 2.86, 2.86, 2.89]}, "next_atom_beyond_those_A": 3.3, "Voronoi_volume_A3": 15.6, "from_the_nearest_Ru_site_A": 0.16, "Bader_charge_e": 0.83}, "Ru_atom_farthest_off_a_site": {"height_A": 0.11, "neighbours_A": {"Ru": [2.33, 2.36, 2.5, 2.55, 2.57, 2.66, 2.66, 2.69, 2.93]}, "next_atom_beyond_those_A": 3.18, "Voronoi_volume_A3": 13.6, "from_the_nearest_Ru_site_A": 1.34}, "Mo_to_that_A": 4.99, "host_atoms_well_off_their_sites": 3, "over_the_lowest_form_eV": {"r²SCAN": 0.0}}, {"form": "B", "Mo": {"height_A": 0.59, "neighbours_A": {"Ru": [2.5, 2.54, 2.55, 2.59, 2.69, 2.76, 2.78, 2.78, 2.85, 2.95]}, "next_atom_beyond_those_A": 3.24, "Voronoi_volume_A3": 15.0, "from_the_nearest_Ru_site_A": 0.02, "Bader_charge_e": 0.82}, "Ru_atom_farthest_off_a_site": {"height_A": 0.12, "neighbours_A": {"Ru": [2.33, 2.36, 2.51, 2.54, 2.54, 2.67, 2.67, 2.72]}, "next_atom_beyond_those_A": 2.96, "Voronoi_volume_A3": 13.7, "from_the_nearest_Ru_site_A": 1.31}, "Mo_to_that_A": 4.3, "host_atoms_well_off_their_sites": 3, "over_the_lowest_form_eV": {"r²SCAN": 0.07}}, {"form": "C", "Mo": {"height_A": 0.02, "neighbours_A": {"Ru": [2.68, 2.7, 2.71, 2.79, 2.8, 2.8, 2.81, 2.82, 2.83, 2.84, 2.85, 2.86, 2.91]}, "next_atom_beyond_those_A": 3.74, "Voronoi_volume_A3": 15.3, "from_the_nearest_Ru_site_A": 0.09, "Bader_charge_e": 0.82}, "Ru_atom_farthest_off_a_site": {"height_A": 0.12, "neighbours_A": {"Ru": [2.31, 2.36, 2.5, 2.53, 2.54, 2.64, 2.65, 2.72]}, "next_atom_beyond_those_A": 2.96, "Voronoi_volume_A3": 13.5, "from_the_nearest_Ru_site_A": 1.35}, "Mo_to_that_A": 4.63, "host_atoms_well_off_their_sites": 3, "over_the_lowest_form_eV": {"r²SCAN": 0.11}}, {"form": "D", "Mo": {"height_A": 0.16, "neighbours_A": {"Ru": [2.45, 2.55, 2.56, 2.57, 2.59, 2.6, 2.67, 2.75, 2.81, 2.81]}, "next_atom_beyond_those_A": 3.2, "Voronoi_volume_A3": 14.0, "from_the_nearest_Ru_site_A": 0.86, "Bader_charge_e": 0.79}, "Ru_atom_farthest_off_a_site": {"height_A": 0.11, "neighbours_A": {"Ru": [2.33, 2.35, 2.49, 2.55, 2.57, 2.64, 2.64, 2.72]}, "next_atom_beyond_those_A": 2.93, "Voronoi_volume_A3": 13.6, "from_the_nearest_Ru_site_A": 1.39}, "Mo_to_that_A": 4.82, "host_atoms_well_off_their_sites": 2, "over_the_lowest_form_eV": {"r²SCAN": 0.39}}, {"form": "E", "Mo": {"height_A": 0.0, "neighbours_A": {"Ru": [2.39, 2.39, 2.4, 2.48, 2.48, 2.74, 2.74, 2.78, 2.79]}, "next_atom_beyond_those_A": 3.2, "Voronoi_volume_A3": 13.3, "from_the_nearest_Ru_site_A": 1.82, "Bader_charge_e": 0.74}, "over_the_lowest_form_eV": {"r²SCAN": 0.59}}, {"form": "F", "Mo": {"height_A": 0.03, "neighbours_A": {"Ru": [2.66, 2.71, 2.73, 2.73, 2.73, 2.8, 2.85, 2.87, 2.88, 2.89, 2.89, 2.91, 3.04]}, "next_atom_beyond_those_A": 3.72, "Voronoi_volume_A3": 15.8, "from_the_nearest_Ru_site_A": 0.08, "Bader_charge_e": 0.81}, "Ru_atom_farthest_off_a_site": {"height_A": 0.33, "neighbours_A": {"Ru": [2.33, 2.41, 2.43, 2.47, 2.51, 2.51, 2.53, 2.54], "Mo": [2.73]}, "next_atom_beyond_those_A": 3.4, "Voronoi_volume_A3": 12.4, "from_the_nearest_Ru_site_A": 1.98}, "Mo_to_that_A": 2.73, "host_atoms_well_off_their_sites": 2, "over_the_lowest_form_eV": {"r²SCAN": 0.77}}], "lowest_form_over_the_lowest_state_of_Mo_here_eV": {"r²SCAN": 1.67, "PBEsol": 1.78, "RPBE": 1.55}, "main_hops": [{"hop": 1, "between_forms": ["E", "D"], "atoms_that_move_A": [["Ru", 1.58], ["Mo", 1.28], ["Ru", 1.26]], "Mo_at_the_top": {"height_A": 0.01, "neighbours_A": {"Ru": [2.41, 2.41, 2.43, 2.49, 2.53, 2.56, 2.63, 2.87]}, "next_atom_beyond_those_A": 3.14, "Voronoi_volume_A3": 13.5, "Bader_charge_e": 0.76}, "top_over_its_two_ends_eV": {"r²SCAN": [0.43, 0.62]}, "top_over_the_lowest_form_eV": {"r²SCAN": 1.01}}, {"hop": 2, "between_forms": ["F", "C"], "atoms_that_move_A": [["Ru", 2.06], ["Ru", 1.89], ["Ru", 1.67], ["Ru", 1.2], ["Ru", 1.06]], "Ru_at_the_top": {"height_A": 0.55, "neighbours_A": {"Ru": [2.36, 2.44, 2.53, 2.55, 2.69, 2.84, 2.89], "Mo": [2.61]}, "next_atom_beyond_those_A": 3.18, "Voronoi_volume_A3": 14.8, "Bader_charge_e": -0.1}, "top_over_its_two_ends_eV": {"r²SCAN": [0.75, 1.41]}, "top_over_the_lowest_form_eV": {"r²SCAN": 1.51}}], "lowest_route_along_[1-100]": {"hops_in_a_repeat": 15, "repeat_A": {"[1-100]": 4.68, "[11-2-2]": 0.0}, "highest_hop": 1, "migration_barrier_eV": {"r²SCAN": 1.01, "PBEsol": 1.06, "RPBE": 0.93}}, "lowest_route_along_[11-2-2]": {"hops_in_a_repeat": 13, "repeat_A": {"[1-100]": 2.34, "[11-2-2]": 5.88}, "highest_hop": 2, "migration_barrier_eV": {"r²SCAN": 1.51, "PBEsol": 1.51, "RPBE": 1.38}}}], "result": {"in the perfect crystal": {"carried_in_r²SCAN_by": "Mo in place of Ru, with one Ru vacancy", "activation_energy_eV": {"r²SCAN": 5.26, "PBEsol": 5.55, "RPBE": 4.9}}, "along [1-100]": {"carried_in_r²SCAN_by": "Mo as an interstitial, or on a site beside an interstitial Ru atom", "activation_energy_eV": {"r²SCAN": 2.69, "PBEsol": 2.84, "RPBE": 2.49}}, "along [11-2-2]": {"carried_in_r²SCAN_by": "Mo in place of Ru, with one Ru vacancy", "activation_energy_eV": {"r²SCAN": 2.87, "PBEsol": 3.1, "RPBE": 2.68}}, "segregation_energy_eV_negative_if_bound": {"r²SCAN": -0.34, "PBEsol": -0.38, "RPBE": -0.3}, "easiest_top_over_the_lowest_state_in_the_perfect_crystal_eV": {"r²SCAN": 2.35, "PBEsol": 2.46, "RPBE": 2.19}, "easiest_direction_less_the_perfect_crystal_eV": {"r²SCAN": -2.57, "PBEsol": -2.71, "RPBE": -2.41}, "agreement": "The methods agree on the sign. In r²SCAN, PBEsol and RPBE the activation energy is lower along the boundary. They span 0.30 eV, or 11% of the largest.", "with_the_segregation_energy_counted": {"about": "That difference plus the segregation energy is the change in the activation energy of the flux of Mo, while it's dilute and in equilibrium with the perfect crystal. A strongly bound one soon fills its sites, and then gains less.", "easiest_direction_less_the_perfect_crystal_eV": {"r²SCAN": -2.91, "PBEsol": -3.09, "RPBE": -2.71}, "agreement": "The methods agree on the sign. In r²SCAN, PBEsol and RPBE that flux has a lower activation energy along the boundary. They span 0.38 eV, or 12% of the largest."}, "log10_rates": {"about": "The common logarithm of (kT/h) exp(−E/kT), per second, with that activation energy as E. The prefactor is assumed, and entropies and correlation are left out, so it may be off by a few powers of ten.", "at_100_C": {"easiest direction": {"r²SCAN": -23.4, "PBEsol": -25.5, "RPBE": -20.7, "spread": 4.8}, "perfect crystal": {"r²SCAN": -58.2, "PBEsol": -62.1, "RPBE": -53.3, "spread": 8.8}}, "at_400_C": {"easiest direction": {"r²SCAN": -7.0, "PBEsol": -8.1, "RPBE": -5.5, "spread": 2.6}, "perfect crystal": {"r²SCAN": -26.2, "PBEsol": -28.4, "RPBE": -23.5, "spread": 4.9}}}}, "structures": {"of": "Mo as an interstitial, or on a site beside an interstitial Ru atom, at the boundary, relaxed in r²SCAN", "cell_A": [[7.0255, -5.8839, 0.0], [7.0255, 5.8839, 0.0], [0.0, 0.0, 26.038]], "boundary_at_z_A": 13.02, "symbols": "Ru Ru Ru Ru Ru Ru Ru Ru Ru Ru Ru Ru Ru Ru Ru Ru Ru Ru Ru Ru Ru Ru Ru Ru Ru Ru Ru Ru Ru Ru Ru Ru Ru Ru Ru Ru Ru Ru Ru Ru Ru Ru Ru Ru Ru Ru Ru Ru Ru Ru Ru Ru Ru Ru Ru Ru Ru Ru Ru Ru Ru Ru Ru Ru Ru Ru Ru Ru Ru Ru Ru Ru Ru Ru Ru Ru Ru Ru Ru Ru Ru Ru Ru Ru Ru Ru Ru Ru Ru Ru Ru Ru Ru Ru Ru Ru Ru Ru Ru Ru Ru Ru Ru Ru Ru Ru Ru Ru Ru Ru Ru Ru Ru Ru Ru Ru Ru Ru Ru Ru Ru Ru Ru Ru Ru Ru Ru Ru Ru Ru Ru Ru Ru Ru Ru Ru Ru Ru Ru Ru Ru Ru Ru Ru Ru Ru Ru Ru Ru Ru Ru Ru Ru Ru Ru Ru Mo", "lowest_form_A": [[2.34, 2.72, 0.0], [1.21, 0.24, 0.58], [-0.11, 3.74, 1.21], [3.74, 1.25, 1.69], [0.95, 1.25, 24.35], [0.11, 3.74, 24.83], [3.48, 0.24, 25.46], [7.02, 2.72, 0.0], [5.89, 0.24, 0.58], [4.57, 3.74, 1.21], [8.42, 1.25, 1.69], [5.63, 1.25, 24.35], [4.79, 3.74, 24.83], [8.16, 0.24, 25.46], [11.71, 2.72, 0.0], [10.58, 0.24, 0.58], [9.26, 3.74, 1.21], [13.1, 1.25, 1.69], [10.31, 1.25, 24.35], [9.48, 3.74, 24.83], [12.84, 0.24, 25.46], [2.18, 4.59, 2.01], [1.38, 2.12, 2.54], [-0.16, 5.55, 3.06], [-0.95, 3.1, 3.57], [-0.15, 0.6, 4.05], [1.4, 4.0, 4.5], [2.18, 1.54, 5.0], [-0.93, 4.96, 5.49], [-0.13, 2.47, 5.98], [3.76, 0.01, 6.46], [2.2, 3.39, 6.95], [1.43, 0.91, 7.47], [-0.14, 4.34, 7.93], [3.75, 1.84, 8.42], [2.21, 5.25, 8.88], [1.43, 2.8, 9.37], [2.19, 0.33, 9.95], [-0.91, 3.75, 10.4], [-0.12, 1.33, 10.83], [1.4, 4.66, 11.33], [2.32, 2.25, 11.76], [-1.07, 5.6, 12.35], [-0.0, 3.08, 13.01], [1.08, 5.57, 13.72], [2.41, 2.22, 14.26], [-1.43, 4.65, 14.66], [0.09, 1.27, 15.21], [0.9, 3.75, 15.64], [2.48, 0.33, 16.11], [3.26, 2.79, 16.65], [2.48, 5.24, 17.18], [0.92, 1.86, 17.62], [0.13, 4.33, 18.11], [3.26, 0.92, 18.58], [2.48, 3.39, 19.09], [0.94, -0.0, 19.58], [0.14, 2.48, 20.07], [0.93, 4.96, 20.54], [2.5, 1.54, 21.04], [-1.4, 4.01, 21.53], [0.15, 0.61, 21.99], [0.95, 3.1, 22.47], [0.17, 5.55, 22.98], [3.3, 2.13, 23.5], [2.51, 4.59, 24.03], [6.86, 4.59, 2.01], [6.07, 2.12, 2.54], [4.52, 5.55, 3.06], [3.73, 3.1, 3.57], [4.54, 0.6, 4.05], [6.08, 4.0, 4.51], [6.87, 1.54, 5.0], [3.75, 4.95, 5.49], [4.54, 2.47, 5.98], [8.43, -0.02, 6.46], [6.88, 3.41, 6.95], [6.1, 0.92, 7.45], [4.55, 4.33, 7.93], [8.45, 1.85, 8.37], [6.88, 5.28, 8.91], [6.09, 2.78, 9.39], [6.91, 0.32, 9.88], [3.82, 3.75, 10.37], [4.56, 1.26, 10.9], [6.2, 4.63, 11.43], [6.96, 2.12, 11.76], [3.7, 5.51, 12.26], [8.77, 3.97, 12.59], [5.62, 5.59, 13.81], [7.12, 2.14, 14.27], [3.27, 4.65, 14.75], [4.82, 1.3, 15.14], [5.6, 3.74, 15.64], [7.11, 0.32, 16.15], [7.91, 2.81, 16.69], [7.14, 5.29, 17.2], [5.59, 1.87, 17.63], [4.82, 4.35, 18.12], [7.94, 0.92, 18.6], [7.16, 3.4, 19.1], [5.61, 0.0, 19.56], [4.82, 2.47, 20.06], [5.61, 4.96, 20.55], [7.18, 1.54, 21.04], [3.28, 4.01, 21.54], [4.83, 0.6, 21.98], [5.63, 3.1, 22.46], [4.85, 5.56, 22.98], [7.98, 2.13, 23.5], [7.19, 4.59, 24.03], [11.54, 4.59, 2.01], [10.75, 2.12, 2.54], [9.2, 5.55, 3.06], [8.42, 3.1, 3.57], [9.22, 0.6, 4.05], [10.77, 4.01, 4.5], [11.55, 1.54, 5.0], [8.43, 4.95, 5.49], [9.23, 2.47, 5.96], [13.12, -0.0, 6.47], [11.57, 3.4, 6.95], [10.79, 0.92, 7.44], [9.25, 4.33, 7.89], [13.13, 1.88, 8.38], [11.57, 5.25, 8.91], [10.8, 2.77, 9.35], [11.64, 0.31, 9.9], [8.42, 3.7, 10.22], [9.27, 1.21, 10.73], [10.83, 4.6, 11.3], [11.7, 2.15, 11.79], [7.94, 6.36, 12.91], [9.54, 1.84, 13.13], [10.46, 5.86, 13.43], [11.81, 2.18, 14.27], [7.86, 4.69, 14.82], [9.44, 1.21, 15.41], [10.26, 3.74, 15.57], [11.82, 0.33, 16.2], [12.61, 2.81, 16.67], [11.81, 5.27, 17.11], [10.3, 1.89, 17.68], [9.5, 4.34, 18.09], [12.62, 0.95, 18.61], [11.85, 3.43, 19.1], [10.3, 0.0, 19.58], [9.5, 2.48, 20.07], [10.29, 4.96, 20.54], [11.87, 1.55, 21.05], [7.96, 4.01, 21.54], [9.51, 0.61, 21.99], [10.32, 3.1, 22.46], [9.53, 5.56, 22.98], [12.67, 2.13, 23.5], [11.88, 4.6, 24.03], [4.69, 3.0, 13.03]], "top_of_the_easiest_route_A": [[2.34, 2.72, 0.0], [1.21, 0.24, 0.58], [-0.11, 3.74, 1.21], [3.74, 1.25, 1.69], [0.95, 1.25, 24.35], [0.11, 3.74, 24.83], [3.48, 0.24, 25.46], [7.02, 2.72, 0.0], [5.89, 0.24, 0.58], [4.57, 3.74, 1.21], [8.42, 1.25, 1.69], [5.63, 1.25, 24.35], [4.79, 3.74, 24.83], [8.16, 0.24, 25.46], [11.71, 2.72, 0.0], [10.58, 0.24, 0.58], [9.26, 3.74, 1.21], [13.1, 1.25, 1.69], [10.31, 1.25, 24.35], [9.48, 3.74, 24.83], [12.84, 0.24, 25.46], [2.17, 4.6, 2.01], [1.38, 2.13, 2.54], [-0.17, 5.56, 3.06], [-0.96, 3.11, 3.57], [-0.15, 0.62, 4.05], [1.4, 4.03, 4.5], [2.18, 1.56, 4.99], [-0.94, 4.97, 5.49], [-0.15, 2.5, 5.97], [3.74, 0.02, 6.47], [2.19, 3.43, 6.94], [1.42, 0.95, 7.43], [-0.14, 4.36, 7.93], [3.76, 1.91, 8.38], [2.21, 5.31, 8.89], [1.44, 2.84, 9.34], [2.24, 0.34, 9.86], [-0.92, 3.76, 10.37], [-0.07, 1.27, 10.68], [1.48, 4.67, 11.3], [2.19, 2.19, 11.78], [-1.28, 5.93, 12.62], [-0.13, 3.46, 12.89], [1.14, 5.74, 13.52], [2.35, 2.07, 14.24], [-1.44, 4.63, 14.77], [0.11, 1.24, 15.35], [0.91, 3.72, 15.62], [2.46, 0.32, 16.19], [3.27, 2.76, 16.66], [2.47, 5.24, 17.09], [0.94, 1.88, 17.68], [0.14, 4.32, 18.09], [3.27, 0.9, 18.61], [2.49, 3.4, 19.09], [0.94, -0.03, 19.58], [0.14, 2.45, 20.07], [0.93, 4.94, 20.54], [2.5, 1.53, 21.04], [-1.4, 4.0, 21.53], [0.15, 0.6, 21.99], [0.95, 3.09, 22.47], [0.17, 5.54, 22.98], [3.3, 2.12, 23.5], [2.51, 4.59, 24.03], [6.86, 4.6, 2.01], [6.06, 2.13, 2.54], [4.51, 5.56, 3.06], [3.73, 3.11, 3.57], [4.53, 0.62, 4.06], [6.08, 4.02, 4.5], [6.86, 1.55, 5.0], [3.75, 4.97, 5.49], [4.54, 2.49, 5.97], [8.43, 0.02, 6.46], [6.88, 3.41, 6.94], [6.1, 0.94, 7.46], [4.53, 4.37, 7.94], [8.44, 1.87, 8.42], [6.88, 5.29, 8.87], [6.11, 2.82, 9.35], [6.88, 0.35, 9.95], [3.73, 3.78, 10.43], [4.54, 1.35, 10.78], [6.08, 4.63, 11.26], [6.96, 2.21, 11.79], [3.65, 5.7, 12.43], [4.5, 2.69, 12.89], [5.67, 4.69, 13.75], [7.08, 2.16, 14.25], [3.25, 4.56, 14.65], [4.79, 1.21, 15.12], [5.62, 3.64, 15.88], [7.16, 0.3, 16.13], [7.96, 2.76, 16.66], [7.18, 5.26, 17.17], [5.6, 1.8, 17.65], [4.81, 4.31, 18.16], [7.96, 0.89, 18.58], [7.17, 3.37, 19.1], [5.62, -0.04, 19.58], [4.83, 2.46, 20.08], [5.62, 4.94, 20.55], [7.19, 1.53, 21.04], [3.28, 4.0, 21.53], [4.84, 0.59, 21.99], [5.64, 3.08, 22.47], [4.85, 5.54, 22.98], [7.99, 2.12, 23.5], [7.19, 4.59, 24.03], [11.54, 4.6, 2.01], [10.75, 2.13, 2.54], [9.2, 5.56, 3.06], [8.41, 3.1, 3.57], [9.22, 0.62, 4.05], [10.76, 4.02, 4.5], [11.54, 1.56, 5.0], [8.43, 4.97, 5.49], [9.22, 2.49, 5.98], [13.11, 0.01, 6.46], [11.55, 3.44, 6.94], [10.78, 0.95, 7.45], [9.22, 4.36, 7.92], [13.1, 1.92, 8.37], [11.58, 5.29, 8.89], [10.78, 2.82, 9.38], [11.56, 0.37, 9.9], [8.45, 3.75, 10.38], [9.24, 1.31, 10.91], [10.83, 4.7, 11.34], [11.62, 2.23, 11.77], [8.44, 5.48, 12.21], [9.38, 3.07, 13.01], [10.37, 5.5, 13.76], [11.68, 2.17, 14.29], [7.98, 4.65, 14.74], [9.49, 1.27, 15.13], [10.27, 3.75, 15.67], [11.83, 0.25, 16.08], [12.6, 2.75, 16.68], [11.84, 5.25, 17.17], [10.3, 1.83, 17.62], [9.52, 4.31, 18.12], [12.62, 0.9, 18.59], [11.85, 3.37, 19.09], [10.29, -0.01, 19.56], [9.51, 2.46, 20.05], [10.3, 4.94, 20.55], [11.87, 1.52, 21.04], [7.97, 4.0, 21.54], [9.52, 0.59, 21.99], [10.32, 3.09, 22.46], [9.54, 5.54, 22.98], [12.67, 2.12, 23.5], [11.88, 4.59, 24.03], [-0.5, 0.96, 13.03]]}, "notes_on_the_results": {"doubts": ["For Mo as an interstitial, or on a site beside an interstitial Ru atom, at the boundary: at its highest point along [11-2-2] the two sides have sheared by 0.4 Å, which one defect couldn't do to a wide boundary, so that barrier may depend on the cell's width.", "For Mo as an interstitial, or on a site beside an interstitial Ru atom, at the boundary: its highest hop along [11-2-2] moves 5 atoms at once, by 7.9 Å in all, in a cell only 9.2 Å wide, so its barrier may depend on that width."]}, "run_times": ["search for forms and paths on the learned potential PET-MAD, 35 runs (95 to 157 atoms): 2 to 3,788 s each on 8 vCPUs (AMD EPYC, AMD EPYC 9755, Intel Xeon).", "search for forms and paths on the learned potential PET-MAD, 4 runs (155 to 157 atoms): 47 to 6,075 s each on 16 vCPUs (AMD EPYC, AMD EPYC 9755, Intel Xeon).", "force constants on the learned potential PET-MAD, from which DFT's optimiser starts, 36 runs (155 to 157 atoms): 48 to 343 s each on 8 vCPUs (AMD EPYC, AMD EPYC 9755, Intel Xeon).", "r²SCAN relaxations of forms, paths and saddles in the DFT code, 46 runs (155 to 157 atoms): 13 to 234 s each on one H100.", "r²SCAN single point, with a search for lower electronic states, in the DFT code, 30 runs (155 to 157 atoms): 45 to 74 s each on one H100.", "PBEsol stresses of the perfect crystal, for its lattice, in the DFT code (2 atoms): 13 s on 16 vCPUs (AMD EPYC).", "PBEsol single point, with a search for lower electronic states, in the DFT code, 11 runs (155 to 157 atoms): 26 to 35 s each on one H100.", "RPBE stresses of the perfect crystal, for its lattice, in the DFT code (2 atoms): 13 s on 16 vCPUs (AMD EPYC).", "RPBE single point, with a search for lower electronic states, in the DFT code, 10 runs (155 to 157 atoms): 26 to 40 s each on one H100.", "RPBE single point, with a search for lower electronic states, in the DFT code (156 atoms): 25 s on one H200.", "r²SCAN relaxations of forms, paths and saddles in the DFT code, 18 runs (95 to 96 atoms): 211 to 2,832 s each on 8 vCPUs (AMD EPYC, Intel Xeon).", "r²SCAN single point, with a search for lower electronic states, in the DFT code, 11 runs (95 to 96 atoms): 617 to 3,116 s each on 8 vCPUs (AMD EPYC, Intel Xeon).", "PBEsol single point, with a search for lower electronic states, in the DFT code, 5 runs (95 to 96 atoms): 238 to 910 s each on 8 vCPUs (AMD EPYC, Intel Xeon).", "RPBE single point, with a search for lower electronic states, in the DFT code, 5 runs (95 to 96 atoms): 251 to 1,050 s each on 8 vCPUs (AMD EPYC, Intel Xeon)."]}